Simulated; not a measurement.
{"formula": "La5Sn3Se", "space_group": "P6_3/mcm", "property": "magnetic ground state among collinear orders", "method": {"name": "r²SCAN", "program": "dft", "known_error": "On metals with no moment on V to Ni or in an f shell in our tests, it told rightly whether a magnet has a net moment or is an antiferromagnet in 4 of 7, gave moments to 7 of 18 that have no magnetic order, and made weak magnets' moments several times too large. Its competing phases and elements may have used any of our builds. Put on one zero, their energies agreed within 0.13 meV per atom in nine of ten, but about one magnetic run in fifty ended in another state."}, "notes": ["The moments are spins alone, and a site's is that within a sphere whose radius is about 0.4 of its atom's shortest bond.", "A label such as La1 counts that element's sites, in the structure's order.", "The values with spin–orbit coupling rest on a further run, with no atom moved and the spins started along c. All the others leave it out.", "The polarisation is averaged over about 0.1 eV."], "caution": "Some of these results are doubtful; see the notes after them.", "values": {"magnetic_order": "ferromagnetic", "kind_of_order_is_decided_in_this_method": true, "net_moment_μB_per_formula_unit": 0.96, "magnetisation_T": 0.039, "site_moments_μB": {"La1": 0.17, "La2": 0.05, "Sn": -0.05}, "spin_polarisation_at_fermi_level_percent": 76, "with_spin_orbit": {"sizes_of_spin_moments_μB": {"La": {"from": 0.05, "to": 0.18}}, "net_spin_moment_μB_per_formula_unit": 0.99}, "without_it_on_the_same_k_points": {"sizes_of_spin_moments_μB": {"La": {"from": 0.05, "to": 0.18}}, "net_spin_moment_μB_per_formula_unit": 0.98}, "list_of_orders": [{"order": "parallel spins", "energy_meV_per_magnetic_atom": 0}, {"order": "no moments", "energy_meV_per_magnetic_atom": 12.3}]}, "structure": {"cell": {"a": 9.644, "c": 7.205}, "sites": [["La", "4d", "1/3", "2/3", 0], ["La", "6g", 0.252, 0, 0.25], ["Sn", "6g", 0.6055, 0, 0.25], ["Se", "2b", 0, 0, 0]], "relaxed_in": "r²SCAN", "starting_structure": "a guess, made by putting other elements into another crystal's structure, and relaxing or resizing it with learned potentials"}, "ground_state": {"method": "r²SCAN", "program": "dft", "energy_above_hull_meV_per_atom": 0}, "notes_on_the_results": {"notes": ["By their coarse meshes of k-points, the list's energies can be several meV off.", "DFT often gives a metal weak moments that the real one lacks, so this one's may not be real.", "This is the lowest state found from 13 collinear starts. The list's distances and energies, per magnetic atom, are from rougher runs with fewer k-points, on the structure relaxed from parallel spins. With the full k-points, and relaxed only where that promised a gain, the best other state lies 12.6 meV per magnetic atom higher. The atoms that count as magnetic here are 2/5 of the La."]}}